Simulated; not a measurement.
{"series": "Hf at the Σ3 (112)[1-10] symmetric tilt boundary of fcc metals", "what_changes": "the host", "about": "These values are gathered from the members' own records, and the series may have further members that aren't given here. A pair of members is compared in the methods that have both. The methods disagree on it if two put it in opposite orders, each by more than any stated margin, and it's otherwise too close to tell if one is within that margin. Signs are counted likewise. A percentage is null where the mean size is within the margin. Agreement between methods doesn't show that they're right.", "quantities": [{"quantity": "segregation energy, in eV: the guest's lowest form at the boundary less its lowest in the bulk, so negative where it's bound", "methods_and_checks": ["r²SCAN relaxations, from a learned potential's search, with the other methods as single points on those structures, scaled to their own lattices. They're at 0 K, with one guest in a small periodic cell. In our tests on 14 cases in metals, twice the area moved the lowest segregation energy by 0.04 eV on average (6% of the mean size, and at most 0.20 eV), and the change in the work of separation by 0.05 eV on average (5% of the mean size, and at most 0.39 eV). Harder searches on other potentials found a form over 0.05 eV lower, in the bulk or at the boundary, in none of 40 random cases, and on the faces in 1 of 40. This sort missed its lab check, of segregation energies in metals. Differences between guests' enthalpies in one metal were off by 0.43 eV, or 139% of their measured size. The median of three of our higher-energy boundaries stood for a polycrystal. Ours is the lowest site's energy at 0 K, while a measurement is made hot, and averages over many sites."], "members": [{"member": "Cu", "r²SCAN": -0.58, "PBEsol": -0.53, "RPBE": -0.46}, {"member": "Rh", "r²SCAN": -0.21, "PBEsol": -0.3, "RPBE": -0.23}], "agreement": {"margin": 0.05, "all methods": {"on_each_member's_sign": {"agree": 2, "disagree": 0}, "on_each_pair's_order": {"agree": 1, "disagree": 0}}, "PBEsol against r²SCAN": {"on_each_member's_sign": {"agree": 2, "disagree": 0}, "on_each_pair's_order": {"agree": 1, "disagree": 0}, "mean_difference": -0.02, "mean_absolute_difference_as_percent_of_the_mean_size": 17.7, "mean_absolute_difference_in_changes_between_members_as_percent_of_their_mean_size": 37.8}, "RPBE against r²SCAN": {"on_each_member's_sign": {"agree": 2, "disagree": 0}, "on_each_pair's_order": {"agree": 1, "disagree": 0}, "mean_difference": 0.05, "mean_absolute_difference_as_percent_of_the_mean_size": 17.7, "mean_absolute_difference_in_changes_between_members_as_percent_of_their_mean_size": 37.8}}}, {"quantity": "change in the ideal work of separation, in eV for each guest, when the boundary is parted into two free faces, with the guest in its lowest form on or just under either face", "methods_and_checks": ["r²SCAN relaxations, from a learned potential's search, with the other methods as single points on those structures, scaled to their own lattices. They're at 0 K, with one guest in a small periodic cell. In our tests on 14 cases in metals, twice the area moved the lowest segregation energy by 0.04 eV on average (6% of the mean size, and at most 0.20 eV), and the change in the work of separation by 0.05 eV on average (5% of the mean size, and at most 0.39 eV). Harder searches on other potentials found a form over 0.05 eV lower, in the bulk or at the boundary, in none of 40 random cases, and on the faces in 1 of 40. This sort passed its lab check, of the sign of a guest's effect on cohesion in metals. Most of those measurements are loose, and the size of the change is unchecked."], "members": [{"member": "Cu", "r²SCAN": 0.34, "PBEsol": 0.29, "RPBE": 0.42}, {"member": "Rh", "r²SCAN": -0.1, "PBEsol": -0.13, "RPBE": 0.02}], "agreement": {"margin": 0.05, "all methods": {"on_each_member's_sign": {"agree": 1, "disagree": 0, "too_close_to_tell": 1}, "on_each_pair's_order": {"agree": 1, "disagree": 0}}, "PBEsol against r²SCAN": {"on_each_member's_sign": {"agree": 2, "disagree": 0}, "on_each_pair's_order": {"agree": 1, "disagree": 0}, "mean_difference": -0.04, "mean_absolute_difference_as_percent_of_the_mean_size": 18.2, "mean_absolute_difference_in_changes_between_members_as_percent_of_their_mean_size": 4.5}, "RPBE against r²SCAN": {"on_each_member's_sign": {"agree": 1, "disagree": 0, "too_close_to_tell": 1}, "on_each_pair's_order": {"agree": 1, "disagree": 0}, "mean_difference": 0.1, "mean_absolute_difference_as_percent_of_the_mean_size": 45.5, "mean_absolute_difference_in_changes_between_members_as_percent_of_their_mean_size": 9.1}}}]}